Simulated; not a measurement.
{"series": "Diffusion of Mo along interfaces of Rh (fcc)", "what_changes": "the liner or cap", "about": "These values are gathered from the members' own records, and the series may have further members that aren't given here. A pair of members is compared in the methods that have both. The methods disagree on it if two put it in opposite orders, each by more than any stated margin, and it's otherwise too close to tell if one is within that margin. Signs are counted likewise. A percentage is null where the mean size is within the margin. Agreement between methods doesn't show that they're right.", "quantities": [{"quantity": "activation energy in the easiest direction, in eV", "methods_and_checks": ["r²SCAN forms and saddles in the DFT code, from a learned potential's search, with the other methods as single points on those structures, scaled to their own lattices. They're at 0 K, with one defect in a small periodic cell. Each activation energy counts from the lowest state in its own cell, so an interface that binds the mover can have a higher one than the crystal and still carry more. H, B, C, N and O were made to travel only as interstitials. Guests weren't tried inside the liner or cap. This sort missed its lab check, of activation energies along wires' interfaces. Differences between liners or caps were off by 0.39 eV, or 128% of their measured size. Real liners and caps are often amorphous, and ours are crystals."], "members": [{"member": "coincidence interface of Rh(111) with N-terminated TiN(111)", "r²SCAN": 2.48, "PBEsol": 3.33, "RPBE": 2.19}, {"member": "coincidence interface of Rh(111) with O-terminated α-quartz SiO2(0001)", "note": "For Mo as an interstitial, or on a site beside an interstitial Rh atom, at the interface: at its highest point in either direction the two sides have sheared by 0.5 Å, which one defect couldn't do to a wide interface, so that barrier may depend on the cell's width. For Mo as an interstitial, or on a site beside an interstitial Rh atom, at the interface: the host can rebuild around it into a structure that is 0.23 eV lower in r²SCAN, at the relaxations' settings. That was set aside, so its forms here are only metastable, and a route through rebuilt ones might have a lower top. For Mo as an interstitial, or on a site beside an interstitial Rh atom, at the interface: the final single point at its highest point along [-101] is magnetic, which lowers it by 0.08 eV in r²SCAN, and it wasn't relaxed in that state.", "r²SCAN": 2.77, "PBEsol": 3.14, "RPBE": 2.77}, {"member": "coincidence interface of Rh(111) with Si-terminated 3C-SiC(111)", "r²SCAN": 3.47, "PBEsol": 3.78, "RPBE": 3.28}, {"member": "coincidence interface of Rh(111) with Ta-terminated WC-type TaN(0001)", "r²SCAN": 3.57, "PBEsol": 3.89, "RPBE": 3.32}, {"member": "coincidence interface of Rh(111) with Ti-terminated TiN(111)", "note": "For Mo in place of Rh, with one Rh vacancy, at the interface: the host can rebuild around it into a structure that is 0.36 eV lower in r²SCAN, at the relaxations' settings. That was set aside, so its forms here are only metastable, and a route through rebuilt ones might have a lower top.", "r²SCAN": 3.57, "PBEsol": 3.85, "RPBE": 3.35}, {"member": "coincidence interface of Rh(111) with β-Si3N4(0001)", "r²SCAN": 3.29, "PBEsol": 3.42, "RPBE": 3.17}], "agreement": {"margin": 0.05, "all methods": {"on_each_member's_sign": {"agree": 6, "disagree": 0}, "on_each_pair's_order": {"agree": 12, "disagree": 1, "too_close_to_tell": 2}}, "PBEsol against r²SCAN": {"on_each_member's_sign": {"agree": 6, "disagree": 0}, "on_each_pair's_order": {"agree": 13, "disagree": 1, "too_close_to_tell": 1}, "mean_difference": 0.377, "mean_absolute_difference_as_percent_of_the_mean_size": 11.8, "mean_absolute_difference_in_changes_between_members_as_percent_of_their_mean_size": 48.3}, "RPBE against r²SCAN": {"on_each_member's_sign": {"agree": 6, "disagree": 0}, "on_each_pair's_order": {"agree": 13, "disagree": 0, "too_close_to_tell": 2}, "mean_difference": -0.178, "mean_absolute_difference_as_percent_of_the_mean_size": 5.6, "mean_absolute_difference_in_changes_between_members_as_percent_of_their_mean_size": 23.3}}}, {"quantity": "segregation energy of the lowest state, in eV (negative where it's bound)", "methods_and_checks": ["r²SCAN forms and saddles in the DFT code, from a learned potential's search, with the other methods as single points on those structures, scaled to their own lattices. They're at 0 K, with one defect in a small periodic cell. Each activation energy counts from the lowest state in its own cell, so an interface that binds the mover can have a higher one than the crystal and still carry more. H, B, C, N and O were made to travel only as interstitials. Guests weren't tried inside the liner or cap. This sort missed its lab check, of activation energies along wires' interfaces. Differences between liners or caps were off by 0.39 eV, or 128% of their measured size. Real liners and caps are often amorphous, and ours are crystals."], "members": [{"member": "coincidence interface of Rh(111) with N-terminated TiN(111)", "r²SCAN": -0.47, "PBEsol": -0.72, "RPBE": -0.47}, {"member": "coincidence interface of Rh(111) with O-terminated α-quartz SiO2(0001)", "note": "For Mo as an interstitial, or on a site beside an interstitial Rh atom, at the interface: at its highest point in either direction the two sides have sheared by 0.5 Å, which one defect couldn't do to a wide interface, so that barrier may depend on the cell's width. For Mo as an interstitial, or on a site beside an interstitial Rh atom, at the interface: the host can rebuild around it into a structure that is 0.23 eV lower in r²SCAN, at the relaxations' settings. That was set aside, so its forms here are only metastable, and a route through rebuilt ones might have a lower top. For Mo as an interstitial, or on a site beside an interstitial Rh atom, at the interface: the final single point at its highest point along [-101] is magnetic, which lowers it by 0.08 eV in r²SCAN, and it wasn't relaxed in that state.", "r²SCAN": -1.08, "PBEsol": -1.08, "RPBE": -1.3}, {"member": "coincidence interface of Rh(111) with Si-terminated 3C-SiC(111)", "r²SCAN": -0.07, "PBEsol": -0.07, "RPBE": -0.08}, {"member": "coincidence interface of Rh(111) with Ta-terminated WC-type TaN(0001)", "r²SCAN": 0.19, "PBEsol": 0.15, "RPBE": 0.17}, {"member": "coincidence interface of Rh(111) with Ti-terminated TiN(111)", "note": "For Mo in place of Rh, with one Rh vacancy, at the interface: the host can rebuild around it into a structure that is 0.36 eV lower in r²SCAN, at the relaxations' settings. That was set aside, so its forms here are only metastable, and a route through rebuilt ones might have a lower top.", "r²SCAN": 0.23, "PBEsol": 0.16, "RPBE": 0.18}, {"member": "coincidence interface of Rh(111) with β-Si3N4(0001)", "r²SCAN": -0.23, "PBEsol": -0.24, "RPBE": -0.23}], "agreement": {"margin": 0.05, "all methods": {"on_each_member's_sign": {"agree": 6, "disagree": 0}, "on_each_pair's_order": {"agree": 14, "disagree": 0, "too_close_to_tell": 1}}, "PBEsol against r²SCAN": {"on_each_member's_sign": {"agree": 6, "disagree": 0}, "on_each_pair's_order": {"agree": 14, "disagree": 0, "too_close_to_tell": 1}, "mean_difference": -0.0617, "mean_absolute_difference_as_percent_of_the_mean_size": 16.3, "mean_absolute_difference_in_changes_between_members_as_percent_of_their_mean_size": 17.1}, "RPBE against r²SCAN": {"on_each_member's_sign": {"agree": 6, "disagree": 0}, "on_each_pair's_order": {"agree": 14, "disagree": 0, "too_close_to_tell": 1}, "mean_difference": -0.05, "mean_absolute_difference_as_percent_of_the_mean_size": 13.2, "mean_absolute_difference_in_changes_between_members_as_percent_of_their_mean_size": 14.5}}}, {"quantity": "activation energy in the easiest direction less the perfect crystal's, in eV", "methods_and_checks": ["r²SCAN forms and saddles in the DFT code, from a learned potential's search, with the other methods as single points on those structures, scaled to their own lattices. They're at 0 K, with one defect in a small periodic cell. Each activation energy counts from the lowest state in its own cell, so an interface that binds the mover can have a higher one than the crystal and still carry more. H, B, C, N and O were made to travel only as interstitials. Guests weren't tried inside the liner or cap. This sort missed its lab check, of activation energies along wires' interfaces. Differences between liners or caps were off by 0.39 eV, or 128% of their measured size. Real liners and caps are often amorphous, and ours are crystals."], "members": [{"member": "coincidence interface of Rh(111) with N-terminated TiN(111)", "r²SCAN": -1.45, "PBEsol": -0.9, "RPBE": -1.49}, {"member": "coincidence interface of Rh(111) with O-terminated α-quartz SiO2(0001)", "note": "For Mo as an interstitial, or on a site beside an interstitial Rh atom, at the interface: at its highest point in either direction the two sides have sheared by 0.5 Å, which one defect couldn't do to a wide interface, so that barrier may depend on the cell's width. For Mo as an interstitial, or on a site beside an interstitial Rh atom, at the interface: the host can rebuild around it into a structure that is 0.23 eV lower in r²SCAN, at the relaxations' settings. That was set aside, so its forms here are only metastable, and a route through rebuilt ones might have a lower top. For Mo as an interstitial, or on a site beside an interstitial Rh atom, at the interface: the final single point at its highest point along [-101] is magnetic, which lowers it by 0.08 eV in r²SCAN, and it wasn't relaxed in that state.", "r²SCAN": -1.16, "PBEsol": -1.1, "RPBE": -0.92}, {"member": "coincidence interface of Rh(111) with Si-terminated 3C-SiC(111)", "r²SCAN": -0.46, "PBEsol": -0.45, "RPBE": -0.41}, {"member": "coincidence interface of Rh(111) with Ta-terminated WC-type TaN(0001)", "r²SCAN": -0.36, "PBEsol": -0.34, "RPBE": -0.36}, {"member": "coincidence interface of Rh(111) with Ti-terminated TiN(111)", "note": "For Mo in place of Rh, with one Rh vacancy, at the interface: the host can rebuild around it into a structure that is 0.36 eV lower in r²SCAN, at the relaxations' settings. That was set aside, so its forms here are only metastable, and a route through rebuilt ones might have a lower top.", "r²SCAN": -0.36, "PBEsol": -0.38, "RPBE": -0.33}, {"member": "coincidence interface of Rh(111) with β-Si3N4(0001)", "r²SCAN": -0.64, "PBEsol": -0.81, "RPBE": -0.52}], "agreement": {"margin": 0.05, "all methods": {"on_each_member's_sign": {"agree": 6, "disagree": 0}, "on_each_pair's_order": {"agree": 12, "disagree": 1, "too_close_to_tell": 2}}, "PBEsol against r²SCAN": {"on_each_member's_sign": {"agree": 6, "disagree": 0}, "on_each_pair's_order": {"agree": 13, "disagree": 1, "too_close_to_tell": 1}, "mean_difference": 0.075, "mean_absolute_difference_as_percent_of_the_mean_size": 18.7, "mean_absolute_difference_in_changes_between_members_as_percent_of_their_mean_size": 47.9}, "RPBE against r²SCAN": {"on_each_member's_sign": {"agree": 6, "disagree": 0}, "on_each_pair's_order": {"agree": 13, "disagree": 0, "too_close_to_tell": 2}, "mean_difference": 0.0667, "mean_absolute_difference_as_percent_of_the_mean_size": 10.8, "mean_absolute_difference_in_changes_between_members_as_percent_of_their_mean_size": 22.2}}}, {"quantity": "activation energy of that mover's dilute flux in the easiest direction less the perfect crystal's, in eV (with the segregation energy counted)", "methods_and_checks": ["r²SCAN forms and saddles in the DFT code, from a learned potential's search, with the other methods as single points on those structures, scaled to their own lattices. They're at 0 K, with one defect in a small periodic cell. Each activation energy counts from the lowest state in its own cell, so an interface that binds the mover can have a higher one than the crystal and still carry more. H, B, C, N and O were made to travel only as interstitials. Guests weren't tried inside the liner or cap. This sort missed its lab check, of activation energies along wires' interfaces. Differences between liners or caps were off by 0.39 eV, or 128% of their measured size. Real liners and caps are often amorphous, and ours are crystals."], "members": [{"member": "coincidence interface of Rh(111) with N-terminated TiN(111)", "r²SCAN": -1.92, "PBEsol": -1.61, "RPBE": -1.96}, {"member": "coincidence interface of Rh(111) with O-terminated α-quartz SiO2(0001)", "note": "For Mo as an interstitial, or on a site beside an interstitial Rh atom, at the interface: at its highest point in either direction the two sides have sheared by 0.5 Å, which one defect couldn't do to a wide interface, so that barrier may depend on the cell's width. For Mo as an interstitial, or on a site beside an interstitial Rh atom, at the interface: the host can rebuild around it into a structure that is 0.23 eV lower in r²SCAN, at the relaxations' settings. That was set aside, so its forms here are only metastable, and a route through rebuilt ones might have a lower top. For Mo as an interstitial, or on a site beside an interstitial Rh atom, at the interface: the final single point at its highest point along [-101] is magnetic, which lowers it by 0.08 eV in r²SCAN, and it wasn't relaxed in that state.", "r²SCAN": -2.24, "PBEsol": -2.18, "RPBE": -2.22}, {"member": "coincidence interface of Rh(111) with Si-terminated 3C-SiC(111)", "r²SCAN": -0.53, "PBEsol": -0.53, "RPBE": -0.48}, {"member": "coincidence interface of Rh(111) with Ta-terminated WC-type TaN(0001)", "r²SCAN": -0.17, "PBEsol": -0.18, "RPBE": -0.2}, {"member": "coincidence interface of Rh(111) with Ti-terminated TiN(111)", "note": "For Mo in place of Rh, with one Rh vacancy, at the interface: the host can rebuild around it into a structure that is 0.36 eV lower in r²SCAN, at the relaxations' settings. That was set aside, so its forms here are only metastable, and a route through rebuilt ones might have a lower top.", "r²SCAN": -0.14, "PBEsol": -0.22, "RPBE": -0.15}, {"member": "coincidence interface of Rh(111) with β-Si3N4(0001)", "r²SCAN": -0.87, "PBEsol": -1.05, "RPBE": -0.75}], "agreement": {"margin": 0.05, "all methods": {"on_each_member's_sign": {"agree": 6, "disagree": 0}, "on_each_pair's_order": {"agree": 14, "disagree": 0, "too_close_to_tell": 1}}, "PBEsol against r²SCAN": {"on_each_member's_sign": {"agree": 6, "disagree": 0}, "on_each_pair's_order": {"agree": 14, "disagree": 0, "too_close_to_tell": 1}, "mean_difference": 0.0167, "mean_absolute_difference_as_percent_of_the_mean_size": 10.9, "mean_absolute_difference_in_changes_between_members_as_percent_of_their_mean_size": 17.9}, "RPBE against r²SCAN": {"on_each_member's_sign": {"agree": 6, "disagree": 0}, "on_each_pair's_order": {"agree": 14, "disagree": 0, "too_close_to_tell": 1}, "mean_difference": 0.0183, "mean_absolute_difference_as_percent_of_the_mean_size": 4.6, "mean_absolute_difference_in_changes_between_members_as_percent_of_their_mean_size": 6.7}}}]}